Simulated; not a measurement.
{"material": "Pnma PtSi(100) on I4/mcm TlInTe₂(110)", "family": "metals on semiconductors and insulators", "design": {"substrate": "TlInTe2", "film": "PtSi", "fit": 1}, "method": "One abrupt interface between two stoichiometric slabs in vacuum, at 0 K, with the film strained to the substrate. Indices are on the axes of each space group's standard setting. Each crystal was relaxed beforehand in r²SCAN+rVV10 in VASP. The learned potential PET-MAD ranked its faces and endings, and with D3 chose the arrangement, and but for magnetic metals and some other magnets set the film's thinning and inner displacements and each slab's far face, which DFT holds as they are. r²SCAN+rVV10 in our DFT code (PAW, 480 eV, dipole correction) relaxed up to 6 Å on each side of the interface, and the same atoms of each slab alone, for up to three pairs of endings. The values are those of the pair with the highest work of separation less the cost of its two cuts, which is the potential's less what the bare slabs gain in DFT. Band edges are those of the unstrained bulk crystals in HSE06, plus any spin–orbit shift from r²SCAN in VASP, lined up by the atoms' potentials in each slab's middle, and followed to the interface along any field there.", "check_against_measurements": {"summary": "The barriers were compared with published measurements on 249 pairs, whatever face was measured and with a pair's two barriers related by its measured gap, and were 0.45 eV off for electrons and 0.53 for holes (root mean square), with the largest misses on wide gaps. Their differences between two substrates under one metal beat predicting none, though for electrons only narrowly without the gaps of over 5 eV, but those between two metals on one substrate didn't: they were 0.44 eV off against 0.38, though 70% of those measured at 0.2 eV or more had the right sign. The works were compared with those of 62 pairs, mostly from liquid drops on ceramics or glass and then raised by 28% (the median by which the solid metals' calculated surface energies exceed their liquids' measured surface tensions), and were 0.76 J/m² too high on average, most of all on nitrides, SiC and diamond, and their differences were worse than predicting none (1.04 against 0.54 J/m²). The dipole is unchecked. Where two metals' barriers were calculated to differ by 0.65 eV or more, the measured difference was typically a third of that, so a ranking of metals is the calculation's, and may not hold in real contacts. The 25 electron barriers that were calculated at 0.6 eV or less, with 1.5 eV or more for holes, were 0.5 eV too low on average. About a fifth of the library was added after this comparison: most of its magnets, ordered alloys and semimetals, every crystal of over 24 atoms, and those with Pr, Nd or a noble gas. Eleven electron barriers with those metals, seven of them Cr's, were then 0.77 eV off, or 0.43 without Cr on BN, which was 2.2 eV too low. Three more were stopped unfinished.", "properties": {"electron barrier": {"bar": "missed, with an error in a change of substrate of 0.63 eV, against a bar of 0.40 and 1.31 for predicting no change", "least_change_taken_as_resolved": "0.65 eV"}, "hole barrier": {"bar": "missed, with an error in a change of substrate of 0.80 eV, against a bar of 0.40 and 1.71 for predicting no change", "least_change_taken_as_resolved": "0.8 eV"}}, "failed": {"a barrier's change between two metals on one substrate": "an error of 0.44 eV, against a bar of 0.40 and 0.38 for predicting no change", "work of separation": "an error in a change of 1.04 J/m², against a bar of 0.45 and 0.54 for predicting no change"}}, "known_limit": "Against measurements of liquid metals on crystals with a gap, this method's works of separation did worse than predicting no change. They are those of ideal, clean faces, and can be many times the measured ones, above all on diamond, SiC and nitrides.", "warnings": ["Spin–orbit coupling may close or invert TlInTe₂'s gap, which these edges don't allow for, so they may be out by a few tenths of an eV.", "Nothing tests how far the two crystals would react in time, or whether this interface could be grown. Other faces, endings or oxygen contents can give very different values."], "caution": "Some of these results are doubtful; see the notes after them.", "substrate": {"formula": "TlInTe2", "space_group": "I4/mcm", "lattice_lengths_A": [8.534, 8.534, 7.23], "face": "(110)", "cells_in_the_ending": 1, "outer_planes_before_relaxing": "Tl, Te at 0.8 Å (the cut goes through a plane of Tl₂, and leaves it partly filled, with Tl)", "on_the_relaxed_bare_face": "each element's outermost atom lies at a depth of 0.0 Å for Tl, 0.4 Å for Te and 2.6 Å for In", "hse06_gap_eV": 0.91, "r2scan_rvv10_gap_without_spin_orbit_coupling_eV": 0.71, "spin_orbit_coupling_included": true, "bare_ionisation_energy_eV": 4.49, "bare_electron_affinity_eV": 3.58}, "film": {"formula": "PtSi", "space_group": "Pnma", "lattice_lengths_A": [5.611, 3.606, 5.932], "face": "(100)", "cells_in_the_ending": 1, "outer_planes_before_relaxing": "Si, Pt₂ at 1.0 Å, Si at 2.0 Å, Si at 2.8 Å", "on_the_relaxed_bare_face": "each element's outermost atom lies at a depth of 0.0 Å for Si and 0.8 Å for Pt", "note": "The lattice lengths are the unstrained crystal's, and the bare levels the strained film's.", "bare_work_function_eV": 5.15}, "fit": "2 cells of PtSi(100) on 1 of TlInTe₂(110), with [01-1] along [1-1-1], in 43.6 Å² and 72 atoms; the film is strained by +1.7% and +0.2% in the plane and −0.8% along its normal", "values": {"electron_barrier_eV": 0.55, "hole_barrier_eV": 0.37, "work_of_separation_J_per_m2": 0.75, "shortest_distance_across_A": 2.59, "interface_dipole_eV": 1.02}, "standard_errors": {}, "definitions": {"electron_barrier_eV": "The substrate's conduction edge less the Fermi level.", "hole_barrier_eV": "The Fermi level less the substrate's valence edge.", "work_of_separation_J_per_m2": "The energy to part the interface into two relaxed slabs, with the film still strained.", "shortest_distance_across_A": "The shortest distance between an atom of the substrate and one of the film.", "interface_dipole_eV": "How far joining raises the film's levels against the substrate's, from where a common vacuum level puts them."}, "search": ["the learned potential PET-MAD, with D3's dispersion, relaxed 32 placings, and has a work of separation of 0.74 J/m² for this one", "TlInTe₂ ends, before relaxing and in one cell of its face, in Tl, Te at 0.8 Å (the cut goes through a plane of Tl₂, and leaves it partly filled, with Tl)", "PtSi ends, before relaxing and in one cell of its face, in Si, Pt₂ at 1.0 Å, Si at 2.0 Å, Si at 2.8 Å"], "other_endings": [], "bonding": "shortest distance across 2.59 Å (Si–Te, the film's atom first); contacts within 1.17 times their covalent radii and 0.7 Å of both atoms' shortest: Si–Te 2.3 per nm² at 2.59 Å, Pt–Tl 6.9 per nm² at 3.04–3.17 Å", "structure": {"cell_A": [[7.035, 0.0, 0.0], [-3.319, 6.202, 0.0], [0.0, 0.0, 51.2]], "symbols": "Tl Te In In Te Te Te Tl Tl Te In In Te Te Te Tl Tl Te In In Te Te Te Tl Tl Te In In Te Te Te Tl Si Pt Pt Si Si Pt Pt Si Si Pt Pt Si Si Pt Pt Si Si Pt Pt Si Si Pt Pt Si Si Pt Pt Si Si Pt Pt Si Si Pt Pt Si Si Pt Pt Si", "substrate_atoms": 32, "positions_from_the_learned_potential_A": [[2.79, 4.55, 6.53], [4.48, 1.54, 6.92], [3.48, 0.05, 9.08], [-1.63, 3.06, 9.09], [-2.6, 5.72, 9.13], [1.13, 3.58, 9.17], [4.44, 1.54, 11.28], [0.93, 1.55, 12.16], [2.79, 4.65, 12.16], [-0.73, 4.65, 13.0], [-1.66, 3.1, 15.18], [3.52, 0.0, 15.18], [2.58, 2.67, 15.18], [6.31, 0.43, 15.18], [-0.73, 4.65, 17.36], [2.79, 4.65, 18.2], [0.93, 1.55, 18.2], [4.45, 1.55, 19.04], [3.52, -0.0, 21.21], [5.38, 3.1, 21.21], [-2.6, 5.77, 21.21], [1.14, 3.53, 21.21], [4.45, 1.55, 23.39], [0.93, 1.55, 24.23], [2.79, 4.65, 24.23], [-0.73, 4.66, 25.08], [5.32, 3.01, 27.14], [3.57, 0.06, 27.18], [2.54, 2.69, 27.23], [6.32, 0.41, 27.3], [-1.05, 4.82, 29.25], [0.93, 1.71, 30.25], [-0.63, 2.61, 44.67], [6.61, 0.38, 43.85], [2.63, 0.65, 43.74], [-0.53, 4.65, 42.9], [1.09, 1.58, 42.12], [6.02, 0.74, 41.03], [3.08, 0.4, 40.95], [-2.34, 5.75, 40.08], [-0.64, 2.63, 39.24], [6.63, 0.37, 38.27], [2.53, 0.72, 38.22], [-0.55, 4.66, 37.25], [1.14, 1.53, 36.41], [6.07, 0.67, 35.54], [3.13, 0.34, 35.45], [-2.29, 5.71, 34.38], [-0.68, 2.65, 33.6], [6.55, 0.46, 32.72], [2.59, 0.7, 32.64], [-0.57, 4.69, 31.78], [1.23, 5.71, 44.67], [1.43, 3.48, 43.85], [4.49, 3.75, 43.74], [4.65, 1.55, 42.9], [2.95, 4.69, 42.12], [0.84, 3.84, 41.03], [4.93, 3.5, 40.95], [2.83, 2.65, 40.08], [1.21, 5.73, 39.24], [1.45, 3.47, 38.27], [4.39, 3.82, 38.22], [4.63, 1.56, 37.25], [2.99, 4.63, 36.42], [0.9, 3.77, 35.54], [4.99, 3.44, 35.47], [2.88, 2.61, 34.4], [1.22, 5.74, 33.58], [1.34, 3.53, 32.74], [4.4, 3.84, 32.65], [4.63, 1.62, 31.79]], "relaxed_positions_A": [[2.79, 4.55, 6.53], [4.48, 1.54, 6.92], [3.48, 0.05, 9.08], [-1.63, 3.06, 9.09], [-2.6, 5.72, 9.13], [1.13, 3.58, 9.17], [4.44, 1.54, 11.28], [0.93, 1.55, 12.16], [2.79, 4.65, 12.16], [-0.73, 4.65, 13.0], [-1.66, 3.1, 15.18], [3.52, 0.0, 15.18], [2.58, 2.67, 15.18], [6.31, 0.43, 15.18], [-0.73, 4.65, 17.36], [2.79, 4.65, 18.2], [0.93, 1.55, 18.2], [4.45, 1.55, 19.04], [3.52, 0.0, 21.21], [5.38, 3.1, 21.21], [-2.6, 5.77, 21.21], [1.14, 3.53, 21.21], [4.45, 1.55, 23.39], [0.93, 1.55, 24.23], [2.79, 4.65, 24.23], [-0.73, 4.67, 25.03], [5.33, 3.02, 27.08], [3.55, 0.06, 27.15], [2.54, 2.69, 27.22], [6.31, 0.43, 27.29], [-1.11, 4.85, 29.21], [0.97, 1.73, 30.27], [-0.63, 2.61, 44.67], [6.6, 0.38, 43.86], [2.63, 0.65, 43.75], [-0.54, 4.65, 42.91], [1.09, 1.58, 42.12], [6.02, 0.74, 41.04], [3.07, 0.4, 40.96], [-2.35, 5.75, 40.09], [-0.65, 2.62, 39.24], [6.62, 0.37, 38.28], [2.53, 0.71, 38.22], [-0.55, 4.66, 37.25], [1.14, 1.52, 36.42], [6.07, 0.66, 35.56], [3.15, 0.32, 35.45], [-2.28, 5.7, 34.39], [-0.66, 2.65, 33.64], [6.54, 0.45, 32.77], [2.58, 0.69, 32.63], [-0.54, 4.68, 31.73], [1.23, 5.71, 44.67], [1.43, 3.48, 43.86], [4.48, 3.75, 43.75], [4.64, 1.55, 42.91], [2.95, 4.68, 42.12], [0.84, 3.84, 41.04], [4.93, 3.5, 40.96], [2.83, 2.65, 40.09], [1.21, 5.73, 39.24], [1.45, 3.47, 38.28], [4.39, 3.82, 38.22], [4.62, 1.55, 37.25], [2.98, 4.62, 36.43], [0.89, 3.76, 35.56], [4.99, 3.42, 35.48], [2.89, 2.59, 34.4], [1.22, 5.73, 33.6], [1.35, 3.54, 32.76], [4.45, 3.82, 32.65], [4.63, 1.6, 31.8]], "largest_force_eV_per_A": 0.013}, "notes_on_the_results": {"warnings": ["TlInTe₂'s bare levels, and so the dipole, are those of its partly filled plane, and may be far from a real surface's. So may the line-up, where the crystals hardly bond."]}, "run_times": ["structure search with the learned potential PET-MAD and D3 (72 atoms): 158 s on 16 vCPUs (Intel Xeon).", "r²SCAN+rVV10 potentials and edges of a bulk crystal in our DFT code (8 atoms): 8 s on 16 vCPUs (Intel Xeon).", "HSE06 band edges of a bulk crystal in our DFT code (8 atoms): 12 s on 16 vCPUs (AMD EPYC).", "r²SCAN+rVV10 relaxation of a slab in our DFT code, 3 runs (32 to 72 atoms): 44 to 271 s each on 16 vCPUs (AMD EPYC).", "r²SCAN+rVV10 single point of a slab in our DFT code, 3 runs (32 to 72 atoms): 37 to 144 s each on 16 vCPUs (AMD EPYC)."]}